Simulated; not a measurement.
{"series": "Paramagnetic Cr on a cation's site, where that cation's formal charge and the defect's charge add to +1, with S = 5/2", "what_changes": "the host or the site, and with them perhaps the atom that holds the spin", "about": "These values are gathered from the members' own records, and the series may have further members that aren't given here. A pair of members is compared in the methods that have both. The methods disagree on it if two put it in opposite orders, each by more than any stated margin, and it's otherwise too close to tell if one is within that margin. Signs are counted likewise. A percentage is null where the mean size is within the margin. Agreement between methods doesn't show that they're right.", "quantities": [{"quantity": "the isotropic hyperfine coupling of ⁵³Cr, in MHz", "methods_and_checks": ["These are calculated by DFT in VASP, in HSE06, a dielectric-dependent PBE0, r²SCAN and PBEsol, all at HSE06's static structure, with no spin–orbit coupling. Even in the hybrids, a small isotropic part can be off by tens of per cent or more for that reason, as each record's tests on radicals show. Each cell has one k-point. For the same spin density a coupling goes as 1/S. Against measured couplings, HSE06's median error in size was 7% for nuclei other than transition-metal guests' own, which passed our check, and 39% for those, which missed it: d³ and d⁵ ions were too small, and the d⁷ and d⁸ ions of Co, Ni and Cu too large."], "members": [{"member": "Cr_Al(-2) in wurtzite AlN", "HSE06": 19.6, "DD-PBE0": 19.8, "PBEsol": 16.9}, {"member": "Cr_Al(-2) in α-Al₂O₃", "HSE06": 15.4, "DD-PBE0": 16.9, "PBEsol": 10.8}, {"member": "Cr_B(-2) in cubic BN", "HSE06": 13.7, "DD-PBE0": 13.8, "PBEsol": 11.9}, {"member": "Cr_Ga(-2) in zinc-blende GaP", "HSE06": 15.0, "DD-PBE0": 13.2, "PBEsol": 11.4}, {"member": "Cr_La(-2) in hexagonal La₂O₃", "note": "another state is close; never the lowest charge", "HSE06": -19.1, "DD-PBE0": -19.1, "PBEsol": -20.0}]}, {"quantity": "the net spin in the space that is nearer to the guest than to any other atom, in electrons", "methods_and_checks": ["These are calculated by DFT in VASP, in HSE06, a dielectric-dependent PBE0, r²SCAN and PBEsol, all at HSE06's static structure, with no spin–orbit coupling. Even in the hybrids, a small isotropic part can be off by tens of per cent or more for that reason, as each record's tests on radicals show. Each cell has one k-point. For the same spin density a coupling goes as 1/S. Against measured couplings, HSE06's median error in size was 7% for nuclei other than transition-metal guests' own, which passed our check, and 39% for those, which missed it: d³ and d⁵ ions were too small, and the d⁷ and d⁸ ions of Co, Ni and Cu too large."], "members": [{"member": "Cr_Al(-2) in wurtzite AlN", "HSE06": 4.216, "DD-PBE0": 4.205, "r²SCAN": 4.137, "PBEsol": 3.999}, {"member": "Cr_Al(-2) in α-Al₂O₃", "HSE06": 4.371, "DD-PBE0": 4.393, "r²SCAN": 4.334, "PBEsol": 4.236}, {"member": "Cr_B(-2) in cubic BN", "HSE06": 3.673, "DD-PBE0": 3.648, "r²SCAN": 3.509, "PBEsol": 3.286}, {"member": "Cr_Ga(-2) in zinc-blende GaP", "HSE06": 4.261, "DD-PBE0": 4.108, "r²SCAN": 4.093, "PBEsol": 3.897}, {"member": "Cr_La(-2) in hexagonal La₂O₃", "note": "another state is close; never the lowest charge", "HSE06": 4.438, "DD-PBE0": 4.426, "r²SCAN": 4.38, "PBEsol": 4.286}], "agreement": {"margin": 0.02, "all methods": {"on_each_member's_sign": {"agree": 5, "disagree": 0}, "on_each_pair's_order": {"agree": 9, "disagree": 1}}, "DD-PBE0 against HSE06": {"on_each_member's_sign": {"agree": 5, "disagree": 0}, "on_each_pair's_order": {"agree": 9, "disagree": 1}, "mean_difference": -0.0358, "mean_absolute_difference_as_percent_of_the_mean_size": 1.1, "mean_absolute_difference_in_changes_between_members_as_percent_of_their_mean_size": 21.6}, "r²SCAN against HSE06": {"on_each_member's_sign": {"agree": 5, "disagree": 0}, "on_each_pair's_order": {"agree": 9, "disagree": 1}, "mean_difference": -0.101, "mean_absolute_difference_as_percent_of_the_mean_size": 2.4, "mean_absolute_difference_in_changes_between_members_as_percent_of_their_mean_size": 21.8}, "PBEsol against HSE06": {"on_each_member's_sign": {"agree": 5, "disagree": 0}, "on_each_pair's_order": {"agree": 9, "disagree": 1}, "mean_difference": -0.251, "mean_absolute_difference_as_percent_of_the_mean_size": 6.0, "mean_absolute_difference_in_changes_between_members_as_percent_of_their_mean_size": 42.5}}}]}